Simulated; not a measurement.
{"title": "Diffusion of H through Co, as an interstitial", "series": ["H in elemental metals, between the sites", "Light impurities in Co, between the sites"], "method": "Plane-wave PAW DFT in VASP 6.6.1, in a neutral periodic cell of the ideal crystal, of fixed size, with no spin–orbit coupling. The crystal is treated as wholly ferromagnetic, even above its Curie point, and RPBE leads since r²SCAN overstates such metals' magnetism. No other magnetic order was tried. The learned potentials PET-OMat-S 1.0 and PET-MAD-S 1.6 proposed structures and shaped the optimiser's steps, and give none of the values. RPBE relaxed them with quicker settings: a coarse 3×3×2 k-mesh, a smearing of 0.2 eV, a cutoff of 400 eV, and softer PAW datasets, some with fewer semicore shells. Those also gave the guest's force constants, by central differences with the host held still. Its final energies are single points at 500 eV, with the recommended or harder datasets, on a 6×6×5 mesh in the coarse mesh's density (Harris's energy), extrapolated from a smearing of 0.1 eV to none. For those each structure was given any symmetry that it had within 0.1 Å, and stretched to those datasets' lattice, which was relaxed at 800 eV. r²SCAN and PBEsol gave single points at those structures on the coarse mesh, stretched to each one's own lattice, and take RPBE's correction for the mesh and its force constants. Each relaxed its own gases and elements.", "search": "Between them the potentials found 5 forms and tried 75 paths. RPBE's runs on those that could matter numbered 5 for single points, 1 for relaxations and 3 for searches for saddles. Each new saddle that converged was followed down to its ends. Twenty random cases were searched again, harder and from another seed but with the same potentials. They gave no path that was over 0.02 eV (1%) lower. The guest may push out a host atom that stays near, but the crystal has no other defect. In a real film, grain boundaries are often much faster than the lattice.", "definitions": "A migration barrier is the highest saddle of the lowest path found on which the guest can travel without end in those directions, over its lowest form. Directions are on the conventional cell's three axes. The diffusivity is a lone interstitial's, from harmonic transition-state theory for each hop found, summed over the crystal's network of them. It counts only the guest's own vibrations, and leaves out the host's, tunnelling, recrossing, expansion, melting and changes of phase. The theory fails where a barrier is under a few kT, and an error of 0.1 eV is 0.75 decades at 400 °C. The activation energy and D₀ are those of the tangent to ln D against 1/kT. The permeability is the interstitials' steady flux times a film's thickness, with 1 bar of each named gas on one side and no guest on the other. It assumes a dilute solution, surfaces in equilibrium with the gases, and that no compound of the guest forms, so under a reactive gas it's only a coefficient, to be scaled down to the guest's real activity. A relaxation volume is the defect's swelling of the crystal at a fixed shape: the rise in the cell's pressure times its volume, over the bulk modulus for an even scaling of the perfect crystal. A free crystal's can differ much where the crystal is anisotropic or its atoms shift under pressure, and a small one even in sign. The strain energy is roughly what the even swelling would release, and hasn't been taken off.", "known_errors": "The main method was set against measurements of hydrogen in metals: 7 activation energies were off by 22% on average (0.05 eV, at worst 0.19, and 5 too high), and their changes between hosts by 44%, with the right sign in 11 of the 12 large ones; 6 diffusivities were off by 0.3 decades on average (at worst 0.6, and 4 too high). That missed our marks for the activation energies. Any other quantity here is unchecked. In tests, a still finer mesh moved barriers by up to 0.04 eV (3%) in eight cases, harder datasets at 600 eV by up to 0.01 eV (1%) in six, and a self-consistent density by as much in five. The fine mesh's own correction can be 0.2 eV (about 10%), so the path that the coarse one chose may not be quite the lowest. The cell's size wasn't tested. Relaxation volumes come from the coarse mesh, and were up to 12% off for five interstitials, and probably about 20% for copper's vacancy, though one doubtful test gave 50%. A hop that seemed to lie well under the highest had only one single point, which can miss its top.", "host": {"name": "Co", "structure": "hexagonal close-packed", "space_group": "P6_3/mmc (194)", "RPBE lattice constants, Å": [2.516, 2.516, 4.067], "RPBE bulk modulus, under a uniform stretch with no relaxation, GPa": 189, "supercell": "96 sites, about 10 Å or more from their images", "moment, μB per atom": {"RPBE": 1.67, "r²SCAN": 1.8, "PBEsol": 1.56}}, "traps": "In RPBE, a vacancy binds this guest by 0.20 eV. Such traps lower the effective diffusivity, but not the steady permeation by interstitials.", "values": {"migration barrier in all three dimensions, eV": {"static": {"RPBE": 0.52, "r²SCAN": 0.57, "PBEsol": 0.62}, "with zero-point energies": {"RPBE": 0.56, "r²SCAN": 0.6, "PBEsol": 0.65}}, "agreement": "RPBE, r²SCAN and PBEsol put the lowest static barrier from 0.52 to 0.62 eV, a spread of 19% of RPBE's value.", "diffusivity in the fastest direction": {"direction, in RPBE at 400 °C": "All lie within 0.2 decades.", "log₁₀ D, with D in m²/s": {"100 °C": {"RPBE": -13.8, "r²SCAN": -14.5, "PBEsol": -15.1}, "400 °C": {"RPBE": -10.4, "r²SCAN": -10.7, "PBEsol": -11.1}, "800 °C": {"RPBE": -8.8, "r²SCAN": -9.0, "PBEsol": -9.3}}, "activation energy at 400 °C, eV": {"RPBE": 0.57, "r²SCAN": 0.62, "PBEsol": 0.66}, "log₁₀ D₀ at 400 °C, with D₀ in m²/s": {"RPBE": -6.1, "r²SCAN": -6.1, "PBEsol": -6.1}}, "diffusivity in the slowest direction": {"direction, in RPBE at 400 °C": "All lie within 0.2 decades.", "log₁₀ D, with D in m²/s": {"100 °C": {"RPBE": -13.9, "r²SCAN": -14.6, "PBEsol": -15.2}, "400 °C": {"RPBE": -10.4, "r²SCAN": -10.8, "PBEsol": -11.1}, "800 °C": {"RPBE": -8.8, "r²SCAN": -9.1, "PBEsol": -9.3}}, "activation energy at 400 °C, eV": {"RPBE": 0.57, "r²SCAN": 0.62, "PBEsol": 0.67}, "log₁₀ D₀ at 400 °C, with D₀ in m²/s": {"RPBE": -6.1, "r²SCAN": -6.2, "PBEsol": -6.1}}, "RPBE's diffusivity of deuterium over that of H": {"100 °C": 1.19, "400 °C": 0.89, "800 °C": 0.78}, "log₁₀ of the permeability in the fastest direction, in atoms m⁻¹ s⁻¹": {"under H₂": {"100 °C": {"RPBE": 9.0, "r²SCAN": 9.2, "PBEsol": 12.5}, "400 °C": {"RPBE": 13.7, "r²SCAN": 13.8, "PBEsol": 15.6}, "800 °C": {"RPBE": 15.8, "r²SCAN": 15.9, "PBEsol": 17.0}}}}, "the lowest form, in RPBE": {"form": "The guest lies 1.77 Å from the nearest site, which is one of Co.", "guest's nearest atoms' distances, Å": {"Co": [1.81, 1.81, 1.81, 1.81, 1.81, 1.81]}, "guest's Bader charge, e": -0.29, "guest's Bader volume, Å³": 2.8, "guest's moment, μB": -0.02, "change in the cell's moment, μB": -0.5, "quanta of the guest's vibrations, meV": [106, 113, 113], "relaxation volume, Å³": 1.8, "strain energy of the fixed cell, eV": 0.0, "atoms around the guest (x y z from it, Å)": "Co 0.00 1.48 -1.04; Co -1.29 -0.74 -1.04; Co 1.29 -0.74 -1.04; Co -1.29 0.74 1.04; Co 1.29 0.74 1.04; Co 0.00 -1.48 1.04; Co -2.52 1.46 -1.02; Co 2.52 1.46 -1.02; Co 0.00 -2.91 -1.02; Co 0.00 2.91 1.02; Co 2.52 -1.46 1.02; Co -2.52 -1.46 1.02; Co 0.00 1.46 3.05; Co -1.26 -0.73 3.05; Co 1.26 -0.73 3.05; Co -1.26 0.73 -3.05; Co 1.26 0.73 -3.05; Co 0.00 -1.46 -3.05"}, "the highest saddle for travel in all three dimensions, in RPBE": {"on a hop in which": "the guest moves 1.54 Å", "form": "The guest lies 1.45 Å from the nearest site, which is one of Co.", "guest's nearest atoms' distances, Å": {"Co": [1.58, 1.58, 1.58]}, "guest's Bader charge, e": -0.28, "guest's Bader volume, Å³": 2.9, "guest's moment, μB": -0.02, "change in the cell's moment, μB": -0.6, "quanta of the guest's vibrations across the path, meV": [201, 201], "relaxation volume, Å³": 3.1, "strain energy of the fixed cell, eV": 0.01, "atoms around the guest (x y z from it, Å)": "Co 0.87 1.08 -0.75; Co -0.50 -1.29 -0.75; Co -0.50 0.29 1.47; Co -1.71 0.99 -0.68; Co 2.05 -1.19 -0.70; Co 2.05 0.28 1.35; Co 0.79 -1.92 1.35; Co -0.46 0.26 -2.73; Co 0.79 2.46 1.35; Co -1.73 -1.92 1.35; Co -0.46 3.18 -0.69; Co -2.99 -1.19 -0.69; Co -2.99 0.27 1.35; Co -1.73 2.46 1.35; Co 2.07 0.26 -2.73; Co 0.81 -1.92 -2.73"}, "path": {"about": "These hops can be repeated without end, with any steps between forms that differ by under 0.35 Å, which are taken to have no barrier and aren't listed. Energies here are RPBE's with the quicker settings, which can be 0.1 eV or more off, over form A, which is the lowest. A form with no energy wasn't fully relaxed in DFT, and its shape may be a learned potential's.", "forms": {"A": {"energy, eV": 0.0, "form": "The guest lies 1.77 Å from the nearest site, which is one of Co.", "guest's nearest atoms' distances, Å": {"Co": [1.81, 1.81, 1.81, 1.81, 1.81, 1.81]}}, "B": {"energy, eV": null, "form": "The guest lies 1.53 Å from the nearest site, which is one of Co.", "guest's nearest atoms' distances, Å": {"Co": [1.64, 1.64, 1.64, 1.64]}}}, "hops": [{"from": "A", "to": "B", "in which": "the guest moves 1.54 Å", "top, eV": 0.52}, {"from": "B", "to": "A", "in which": "the guest moves 1.54 Å", "top, eV": 0.52}]}, "run_times": ["a perfect crystal, relaxed in r²SCAN in VASP, 2 runs (2 atoms): 189 to 415 s each on 32 vCPUs (AMD EPYC).", "a perfect crystal, relaxed in PBEsol in VASP, 2 runs (2 atoms): 140 to 154 s each on 32 vCPUs (AMD EPYC).", "a perfect crystal, relaxed in RPBE in VASP, 3 runs (2 atoms): 172 to 282 s each on 32 vCPUs (AMD EPYC).", "a reference gas, relaxed in r²SCAN in VASP, with its vibrations (2 atoms): 197 s on 16 vCPUs (AMD EPYC).", "a reference gas, relaxed in PBEsol in VASP, with its vibrations (2 atoms): 195 s on 16 vCPUs (AMD EPYC).", "a reference gas, relaxed in RPBE in VASP, with its vibrations (2 atoms): 90 s on 16 vCPUs (AMD EPYC).", "single points in RPBE in VASP, with Bader charges by critic2, and RPBE's levels on the fine mesh, 5 runs (96 to 97 atoms): 5,203 to 8,624 s each on 32 vCPUs (AMD EPYC).", "a r²SCAN single point in VASP, on the coarse mesh, 5 runs (96 to 97 atoms): 3,938 to 11,002 s each on 16 vCPUs (AMD EPYC, Intel Xeon).", "a PBEsol single point in VASP, on the coarse mesh, 5 runs (96 to 97 atoms): 2,826 to 4,591 s each on 16 vCPUs (AMD EPYC, Intel Xeon).", "a search for forms and paths with the learned potential PET-OMat-S 1.0, which only proposes structures (97 atoms): 415 s on 8 vCPUs (Intel Xeon).", "a search for forms and paths with the learned potential PET-MAD-S 1.6, which only proposes structures (97 atoms): 704 s on 8 vCPUs (Intel Xeon).", "the choice of the next runs, with any further paths from the learned potential PET-OMat-S 1.0, 3 runs: 2 to 3 s each on 4 vCPUs (AMD EPYC).", "a RPBE single point in VASP, to screen a proposed structure, 5 runs (97 atoms): 1,660 to 3,163 s each on 16 vCPUs (AMD EPYC, Intel Xeon).", "a RPBE relaxation in VASP, with the guest's force constants (97 atoms): 5,195 s on 32 vCPUs (AMD EPYC).", "a RPBE search for a saddle in VASP, with the guest's force constants and a descent to its ends, 3 runs (97 atoms): 6,811 to 9,285 s each on 32 vCPUs (AMD EPYC)."]}